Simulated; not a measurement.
{"material": "amorphous Al₂₉Si₂₈Y₂₆Ta₁₇ oxide", "family": "silicate, aluminate and oxynitride glasses", "design": {"Al": 29, "Mg": 0, "Sr": 0, "La": 0, "Y": 26, "Sc": 0, "Ta": 17, "Ti": 0, "nitrogen": 0}, "nominal_atomic_percent": {"Al": 10.32, "Si": 9.96, "Y": 9.25, "Ta": 6.05, "O": 64.41}, "method": "One small cell of this glass, which a learned potential quenched from the melt. r²SCAN in the DFT code relaxed the atoms without spin, in a cell whose volume the potential had set, and HSE06 was run on the result. A gap lies between a cell's highest filled and lowest empty levels at Γ, so tail and defect states count. The formation energy is from the elements' crystals and O₂ and N₂ molecules, with no correction. The quench is many orders of magnitude faster than any real melt's, and the glass has no hydrogen or pores, so a deposited film may be denser or lighter. This composition may crystallise or unmix when it is really melted.", "check_against_measurements": "None of these values has been checked against measurements.", "atoms_in_the_cell": {"Al": 8, "O": 51, "Si": 8, "Ta": 5, "Y": 7}, "shows_crystalline_order": false, "formation_energy_ev_per_atom": -3.206, "r2scan_gap_ev": 4.15, "hse06_gap_ev": 5.322, "relaxation": {"converged": true, "steps": 11, "energy_change_ev": -0.169, "largest_force_left_ev_per_angstrom": 0.037}, "structure_from_the_learned_potential": {"cubic_cell_side_angstrom": 10.182, "positions_angstrom": {"Al": [[7.677, 9.373, 5.799], [1.517, 8.966, 8.623], [0.181, 9.974, 3.741], [0.458, 0.405, 6.472], [6.682, 0.414, 8.551], [3.297, 3.306, 6.845], [0.682, 0.395, 0.793], [5.738, 5.331, 9.839]], "O": [[1.968, 4.967, 10.083], [2.021, 7.277, 8.736], [7.587, 8.766, 2.089], [3.388, 1.835, 1.255], [2.886, 2.619, 8.406], [4.123, 0.544, 4.969], [7.116, 8.956, 8.981], [9.379, 6.041, 7.721], [4.695, 2.955, 4.078], [9.747, 2.677, 4.761], [9.322, 9.892, 5.481], [5.281, 3.669, 10.013], [1.972, 9.768, 7.127], [4.306, 6.177, 9.236], [8.718, 3.521, 2.607], [5.223, 10.06, 2.218], [2.083, 3.034, 5.543], [9.117, 3.797, 9.037], [5.115, 0.777, 9.235], [6.631, 9.733, 4.417], [4.353, 8.232, 6.366], [3.454, 5.345, 3.895], [0.064, 1.917, 0.126], [10.148, 1.613, 7.636], [8.751, 6.93, 10.121], [6.903, 5.503, 8.466], [4.931, 2.607, 6.64], [7.258, 2.277, 4.364], [1.477, 0.327, 2.358], [6.324, 6.365, 0.861], [9.892, 9.142, 0.749], [5.598, 7.589, 3.151], [9.156, 0.818, 2.935], [9.984, 8.859, 8.134], [5.799, 5.13, 5.306], [6.725, 0.466, 6.737], [1.772, 7.525, 5.554], [7.602, 7.817, 6.651], [7.966, 6.414, 3.014], [0.048, 8.279, 3.297], [1.384, 3.457, 3.032], [2.027, 9.951, 9.952], [5.937, 4.889, 2.891], [3.297, 5.052, 6.933], [0.212, 6.124, 1.916], [0.437, 5.153, 4.928], [3.005, 8.626, 3.594], [7.894, 1.494, 9.085], [8.088, 4.074, 6.569], [2.882, 7.2, 1.112], [1.438, 0.389, 4.899]], "Si": [[0.892, 3.632, 4.585], [6.435, 6.382, 2.435], [6.267, 9.104, 2.944], [8.699, 2.2, 3.542], [9.341, 2.116, 8.918], [8.331, 4.785, 7.952], [2.787, 6.34, 9.908], [4.841, 4.596, 4.08]], "Ta": [[4.106, 2.242, 9.774], [5.711, 1.535, 5.341], [8.484, 7.799, 8.45], [2.96, 9.071, 5.463], [9.182, 7.699, 1.729]], "Y": [[3.36, 9.325, 1.5], [0.274, 4.129, 1.103], [1.324, 5.982, 6.904], [8.003, 4.738, 4.54], [1.839, 6.709, 3.357], [2.847, 1.786, 3.451], [5.104, 6.341, 6.978]]}}, "structure_relaxed_by_dft": {"cubic_cell_side_angstrom": 10.182, "positions_angstrom": {"Al": [[7.678, 9.359, 5.815], [1.465, 8.961, 8.594], [0.213, 9.98, 3.683], [0.452, 0.531, 6.38], [6.669, 0.386, 8.573], [3.328, 3.327, 6.843], [0.689, 0.385, 0.759], [5.737, 5.345, 9.837]], "O": [[1.941, 4.997, 10.045], [2.043, 7.29, 8.692], [7.604, 8.797, 2.086], [3.362, 1.852, 1.211], [2.921, 2.665, 8.417], [4.143, 0.555, 5.006], [7.087, 8.93, 9.001], [9.375, 6.011, 7.725], [4.716, 2.953, 4.115], [9.795, 2.624, 4.814], [9.323, 9.899, 5.496], [5.311, 3.673, 10.001], [1.871, 9.768, 7.078], [4.307, 6.17, 9.203], [8.757, 3.544, 2.676], [5.202, 10.076, 2.255], [2.127, 3.004, 5.538], [9.083, 3.781, 9.051], [5.1, 0.774, 9.241], [6.66, 9.738, 4.418], [4.327, 8.283, 6.355], [3.46, 5.328, 3.848], [0.064, 1.917, 0.124], [10.141, 1.641, 7.628], [8.732, 6.899, 10.166], [6.928, 5.54, 8.48], [4.975, 2.603, 6.678], [7.29, 2.287, 4.407], [1.503, 0.304, 2.315], [6.251, 6.392, 0.878], [9.908, 9.12, 0.771], [5.611, 7.602, 3.154], [9.181, 0.841, 2.939], [9.909, 8.78, 8.214], [5.775, 5.144, 5.327], [6.699, 0.458, 6.748], [1.774, 7.518, 5.555], [7.536, 7.796, 6.646], [7.96, 6.411, 2.994], [0.063, 8.274, 3.3], [1.401, 3.411, 3.039], [2.014, 9.939, 9.909], [5.951, 4.878, 2.905], [3.309, 5.076, 6.89], [0.226, 6.123, 1.928], [0.468, 5.112, 4.944], [2.998, 8.645, 3.6], [7.901, 1.45, 9.095], [8.063, 4.057, 6.57], [2.891, 7.202, 1.084], [1.454, 0.432, 4.835]], "Si": [[0.92, 3.597, 4.595], [6.42, 6.38, 2.442], [6.274, 9.118, 2.951], [8.73, 2.203, 3.586], [9.331, 2.109, 8.933], [8.327, 4.767, 7.94], [2.786, 6.356, 9.877], [4.843, 4.6, 4.083]], "Ta": [[4.131, 2.263, 9.768], [5.711, 1.537, 5.364], [8.418, 7.739, 8.491], [2.918, 9.062, 5.456], [9.181, 7.699, 1.749]], "Y": [[3.366, 9.302, 1.464], [0.281, 4.142, 1.102], [1.315, 5.972, 6.924], [7.971, 4.746, 4.536], [1.831, 6.696, 3.362], [2.897, 1.771, 3.411], [5.134, 6.407, 6.972]]}}, "run_times": ["a learned potential's quench at 7 K/ps in LAMMPS, 4 melts to a run, 4 runs (399 atoms): 3,452 to 3,499 s each on 4 vCPUs (AMD EPYC).", "a learned potential's quench of 6 small cells in LAMMPS (79 atoms): 179 s on 4 vCPUs (AMD EPYC).", "r²SCAN relaxation, 6 runs (78 to 81 atoms): 32 to 121 s each on 16 vCPUs (AMD EPYC, Intel Xeon).", "r²SCAN single point, 6 runs (78 to 81 atoms): 6 to 10 s each on 16 vCPUs (AMD EPYC).", "HSE06 single point, 6 runs (78 to 81 atoms): 15 to 25 s each on 16 vCPUs (AMD EPYC, Intel Xeon)."]}